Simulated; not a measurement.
{"material": "Pbcn AlTaO₄(010) on P-4m2 HgCdTe₂(001) [zincblende (100)]", "family": "junctions of semiconductors and insulators", "design": {"substrate": "HgCdTe2", "film": "AlTaO4", "fit": 1}, "method": "One abrupt interface between two stoichiometric slabs in vacuum, at 0 K, with the film strained to the substrate. Indices are on the axes of each space group's standard setting. Each crystal was relaxed beforehand in r²SCAN+rVV10 in VASP. The learned potential PET-MAD ranked its faces and endings, and with D3 chose the arrangement, and but for magnetic metals and some other magnets set the film's thinning and inner displacements and each slab's far face, which DFT holds as they are. r²SCAN+rVV10 in our DFT code (PAW, 480 eV, dipole correction) relaxed up to 6 Å on each side of the interface, and the same atoms of each slab alone, for up to three pairs of endings. The values are those of the pair with the highest work of separation less the cost of its two cuts, which is the potential's less what the bare slabs gain in DFT. Band edges are those of the unstrained bulk crystals in HSE06, plus any spin–orbit shift from r²SCAN in VASP, lined up by the atoms' potentials in each slab's middle, and followed to the interface along any field there.", "check_against_measurements": {"summary": "The valence offsets were compared with published measurements on 103 pairs, whatever face was measured, and the conduction offsets on 40, many of them derived from measured gaps. They were 0.91 and 0.93 eV off (root mean square). Half of the valence offsets were within 0.38 eV, but 19 missed by over 1 eV, and the worst by 3.9 eV. Sorted afterwards, those with a face that is said to be made neutral by a partly filled plane, or with a warning of a field, did no better than predicting no change, and those with a gap of over 6 eV were about 1.2 eV off. The work and the dipole are unchecked. About a fifth of the library was added after this comparison: most of its magnets, ordered alloys and semimetals, every crystal of over 24 atoms, and those with Pr, Nd or a noble gas.", "properties": {"valence offset": {"bar": "missed, with a mean error in a change of 0.92 eV, against a bar of 0.35 and 1.76 for predicting no change", "least_change_taken_as_resolved": "0.95 eV"}, "conduction offset": {"bar": "missed, with a mean error in a change of 0.70 eV, against a bar of 0.35 and 1.42 for predicting no change", "least_change_taken_as_resolved": "0.95 eV"}}}, "warnings": ["Spin–orbit coupling may close or invert HgCdTe₂'s gap, which these edges don't allow for, so they may be out by a few tenths of an eV.", "Under this face, HgCdTe₂'s ordered cell has planes with unlike shares of Hg and Cd, where a random alloy's are alike. So its bare levels and the values belong to this ordering and ending, and needn't be the alloy's.", "HgCdTe₂ is a small ordered cell, which stands for a crystal whose mixed atoms are usually disordered. Its gap and band edges may differ from a random one's by a few tenths of an eV.", "Nothing tests how far the two crystals would react in time, or whether this interface could be grown. Other faces, endings or oxygen contents can give very different values."], "caution": "Some of these results are doubtful; see the notes after them.", "substrate": {"formula": "HgCdTe2", "space_group": "P-4m2", "lattice_lengths_A": [4.609, 4.609, 6.555], "face": "(001)", "cells_in_the_ending": 2, "outer_planes_before_relaxing": "Hg, Te₂ at 1.6 Å", "on_the_relaxed_bare_face": "each element's outermost atom lies at a depth of 0.0 Å for Hg, 0.1 Å for Te and 1.8 Å for Cd", "hse06_gap_eV": 0.43, "r2scan_rvv10_gap_without_spin_orbit_coupling_eV": 0.29, "spin_orbit_coupling_included": true, "bare_ionisation_energy_eV": 5.08, "bare_electron_affinity_eV": 4.65}, "film": {"formula": "AlTaO4", "space_group": "Pbcn", "lattice_lengths_A": [4.462, 11.259, 4.749], "face": "(010)", "cells_in_the_ending": 1, "outer_planes_before_relaxing": "AlO₂, TaO₂ at 1.4 Å, TaO₂ at 2.9 Å", "on_the_relaxed_bare_face": "each element's outermost atom lies at a depth of 0.0 Å for O, 0.4 Å for Al and 1.2 Å for Ta", "note": "The lattice lengths are the unstrained crystal's, and the bare levels the strained film's.", "hse06_gap_eV": 4.98, "r2scan_rvv10_gap_without_spin_orbit_coupling_eV": 3.94, "spin_orbit_coupling_included": true, "bare_ionisation_energy_eV": 7.78, "bare_electron_affinity_eV": 2.8}, "fit": "2 cells of AlTaO₄(010) on 2 of HgCdTe₂(001), with [101] along [110], in 42.5 Å² and 128 atoms; the film is strained by +3.3% and −2.9% in the plane and +0.0% along its normal", "values": {"valence_offset_eV": -1.99, "conduction_offset_eV": 2.56, "work_of_separation_J_per_m2": 0.47, "shortest_distance_across_A": 2.6, "interface_dipole_eV": 0.71, "alignment": "straddling (type I), with the lower conduction edge in HgCdTe₂ and the higher valence edge in HgCdTe₂"}, "standard_errors": {}, "definitions": {"valence_offset_eV": "The film's valence edge less the substrate's.", "conduction_offset_eV": "The film's conduction edge less the substrate's.", "work_of_separation_J_per_m2": "The energy to part the interface into two relaxed slabs, with the film still strained.", "shortest_distance_across_A": "The shortest distance between an atom of the substrate and one of the film.", "interface_dipole_eV": "How far joining raises the film's levels against the substrate's, from where a common vacuum level puts them."}, "search": ["the learned potential PET-MAD, with D3's dispersion, relaxed 32 placings, and has a work of separation of 0.47 J/m² for this one", "HgCdTe₂(001) is made neutral by a partly filled outer plane, and ends, before relaxing and in 2 cells of its face, in Hg, Te₂ at 1.6 Å", "AlTaO₄ ends, before relaxing and in one cell of its face, in AlO₂, TaO₂ at 1.4 Å, TaO₂ at 2.9 Å", "HgCdTe₂'s indices are on its ordered cell's axes, and its (001) is the (100) face of its parent zincblende"], "other_endings": [], "bonding": "shortest distance across 2.60 Å (O–Hg, the film's atom first); contacts within 1.17 times their covalent radii and 0.7 Å of both atoms' shortest: Al–Te 2.4 per nm² at 3.00 Å", "structure": {"cell_A": [[4.609, 4.609, 0.0], [-4.609, 4.609, 0.0], [0.0, 0.0, 60.48]], "symbols": "Hg Te Te Cd Cd Te Te Hg Hg Te Te Cd Cd Te Te Hg Hg Te Te Cd Cd Te Te Hg Hg Te Te Cd Cd Te Te Hg O O Al Ta O O O O Ta Al O O O O Al Ta O O O O Ta Al O O O O Al Ta O O O O Ta Al O O O O Al Ta O O O O Ta Al O O O O Al Ta O O O O Ta Al O O O O Al Ta O O O O Ta Al O O O O Al Ta O O O O Ta Al O O O O Al Ta O O O O Ta Al O O", "substrate_atoms": 32, "positions_from_the_learned_potential_A": [[0.0, 0.0, 6.67], [0.0, 6.58, 6.78], [-0.0, 2.63, 6.79], [-2.3, 6.91, 8.48], [2.3, 6.9, 8.48], [2.32, 4.6, 10.11], [-2.32, 4.6, 10.11], [0.0, 0.0, 11.76], [0.0, 4.61, 11.76], [-0.0, 6.91, 13.4], [0.0, 2.3, 13.4], [-2.3, 6.91, 15.04], [2.3, 6.91, 15.04], [2.3, 4.61, 16.67], [-2.3, 4.61, 16.67], [0.0, 0.0, 18.31], [0.0, 4.61, 18.31], [-0.0, 6.91, 19.96], [0.0, 2.3, 19.96], [-2.3, 6.91, 21.59], [2.3, 6.91, 21.59], [2.3, 4.61, 23.22], [-2.3, 4.61, 23.22], [0.0, 0.0, 24.87], [0.0, 4.61, 24.87], [0.01, 6.9, 26.51], [-0.01, 2.31, 26.52], [-2.29, 6.89, 28.13], [2.29, 6.83, 28.17], [2.65, 4.55, 29.82], [-2.62, 4.59, 29.77], [0.0, 4.47, 30.08], [0.75, 1.34, 53.81], [3.2, 3.88, 53.81], [1.97, 7.22, 53.44], [4.28, 4.91, 52.63], [1.0, 8.1, 52.26], [-1.66, 6.33, 52.26], [0.69, 1.13, 50.89], [3.27, 4.09, 50.9], [1.97, 7.22, 50.57], [4.28, 4.92, 49.54], [0.75, 8.03, 49.38], [-1.4, 6.41, 49.38], [3.2, 4.11, 48.12], [0.76, 1.11, 48.12], [-0.33, 7.22, 48.01], [-2.63, 4.92, 46.88], [-1.35, 6.43, 46.64], [0.7, 8.01, 46.64], [3.01, 4.14, 45.24], [0.94, 1.08, 45.24], [-0.33, 7.22, 45.0], [-2.63, 4.92, 43.87], [-1.57, 6.44, 43.77], [0.91, 8.0, 43.77], [0.91, 1.09, 42.49], [3.04, 4.13, 42.49], [1.98, 7.22, 42.38], [4.28, 4.91, 41.25], [0.95, 8.0, 41.01], [-1.6, 6.44, 41.01], [0.7, 1.09, 39.61], [3.26, 4.13, 39.61], [1.98, 7.22, 39.37], [4.28, 4.92, 38.24], [0.76, 8.02, 38.13], [-1.41, 6.42, 38.13], [3.21, 4.11, 36.86], [0.75, 1.11, 36.86], [-0.33, 7.22, 36.72], [-2.64, 4.9, 35.66], [-1.34, 6.39, 35.37], [0.69, 8.04, 35.37], [2.93, 4.02, 33.98], [1.02, 1.2, 33.96], [-0.34, 7.19, 33.66], [-2.65, 4.9, 32.74], [-1.39, 6.18, 32.44], [0.7, 8.22, 32.49], [0.75, 5.95, 53.81], [-1.41, 3.88, 53.81], [1.97, 2.61, 53.44], [-0.33, 4.91, 52.63], [1.0, 3.5, 52.26], [-1.66, 1.72, 52.26], [0.69, 5.74, 50.89], [-1.34, 4.09, 50.9], [1.97, 2.61, 50.57], [-0.33, 4.92, 49.54], [0.75, 3.42, 49.38], [-1.4, 1.8, 49.38], [-1.41, 4.11, 48.12], [0.76, 5.72, 48.12], [-0.33, 2.61, 48.01], [1.98, 4.92, 46.88], [-1.35, 1.82, 46.64], [0.7, 3.4, 46.64], [-1.6, 4.14, 45.24], [0.94, 5.69, 45.24], [-0.33, 2.61, 45.0], [1.97, 4.92, 43.87], [-1.57, 1.83, 43.77], [0.91, 3.39, 43.77], [0.91, 5.7, 42.49], [-1.57, 4.13, 42.49], [1.98, 2.61, 42.38], [-0.33, 4.91, 41.25], [0.95, 3.39, 41.01], [-1.6, 1.83, 41.01], [0.7, 5.7, 39.61], [-1.35, 4.13, 39.61], [1.98, 2.61, 39.37], [-0.33, 4.92, 38.24], [0.76, 3.41, 38.13], [-1.41, 1.81, 38.13], [-1.4, 4.11, 36.86], [0.75, 5.72, 36.86], [-0.33, 2.61, 36.73], [1.98, 4.91, 35.66], [-1.33, 1.79, 35.36], [0.68, 3.43, 35.37], [-1.68, 4.04, 33.98], [1.03, 5.78, 33.97], [-0.33, 2.61, 33.67], [2.01, 4.91, 32.75], [-1.39, 1.63, 32.48], [0.71, 3.66, 32.44]], "relaxed_positions_A": [[0.0, 0.0, 6.67], [0.0, 6.58, 6.78], [-0.0, 2.63, 6.79], [-2.3, 6.91, 8.48], [2.3, 6.9, 8.48], [2.32, 4.6, 10.11], [-2.32, 4.6, 10.11], [0.0, 0.0, 11.76], [0.0, 4.61, 11.76], [0.0, 6.91, 13.4], [0.0, 2.3, 13.4], [-2.3, 6.91, 15.04], [2.3, 6.91, 15.04], [2.3, 4.61, 16.67], [-2.3, 4.61, 16.67], [0.0, 0.0, 18.31], [0.0, 4.61, 18.31], [0.0, 6.91, 19.96], [0.0, 2.3, 19.96], [-2.3, 6.91, 21.59], [2.3, 6.91, 21.59], [2.3, 4.61, 23.22], [-2.3, 4.61, 23.22], [0.0, 0.0, 24.87], [0.0, 4.61, 24.87], [0.0, 6.9, 26.5], [-0.01, 2.32, 26.51], [-2.3, 6.88, 28.12], [2.29, 6.84, 28.16], [2.65, 4.55, 29.8], [-2.63, 4.58, 29.76], [-0.01, 4.51, 30.09], [0.75, 1.34, 53.81], [3.2, 3.88, 53.81], [1.97, 7.22, 53.44], [4.28, 4.91, 52.63], [1.0, 8.1, 52.26], [-1.65, 6.33, 52.26], [0.69, 1.13, 50.89], [3.27, 4.09, 50.9], [1.98, 7.22, 50.57], [4.28, 4.92, 49.54], [0.75, 8.03, 49.38], [-1.4, 6.41, 49.38], [3.2, 4.11, 48.12], [0.76, 1.11, 48.12], [-0.33, 7.22, 48.01], [-2.63, 4.92, 46.88], [-1.35, 6.43, 46.64], [0.7, 8.01, 46.64], [3.01, 4.14, 45.24], [0.94, 1.08, 45.24], [-0.33, 7.22, 45.0], [-2.63, 4.92, 43.87], [-1.57, 6.44, 43.77], [0.91, 8.0, 43.77], [0.91, 1.09, 42.49], [3.04, 4.13, 42.49], [1.98, 7.22, 42.38], [4.28, 4.91, 41.25], [0.95, 8.0, 41.01], [-1.6, 6.44, 41.01], [0.7, 1.09, 39.61], [3.26, 4.13, 39.61], [1.98, 7.22, 39.37], [4.28, 4.92, 38.24], [0.76, 8.02, 38.13], [-1.41, 6.42, 38.13], [3.21, 4.11, 36.87], [0.75, 1.11, 36.87], [-0.33, 7.22, 36.72], [-2.64, 4.91, 35.66], [-1.34, 6.4, 35.37], [0.69, 8.03, 35.37], [2.94, 4.02, 33.99], [1.02, 1.19, 33.97], [-0.34, 7.18, 33.66], [-2.65, 4.9, 32.75], [-1.38, 6.18, 32.44], [0.72, 8.22, 32.5], [0.75, 5.95, 53.81], [-1.41, 3.88, 53.81], [1.97, 2.61, 53.44], [-0.33, 4.91, 52.63], [1.0, 3.5, 52.26], [-1.65, 1.72, 52.26], [0.69, 5.74, 50.89], [-1.34, 4.09, 50.9], [1.98, 2.61, 50.57], [-0.33, 4.92, 49.54], [0.75, 3.42, 49.38], [-1.4, 1.8, 49.38], [-1.41, 4.11, 48.12], [0.76, 5.72, 48.12], [-0.33, 2.61, 48.01], [1.98, 4.92, 46.88], [-1.35, 1.82, 46.64], [0.7, 3.4, 46.64], [-1.6, 4.14, 45.24], [0.94, 5.69, 45.24], [-0.33, 2.61, 45.0], [1.98, 4.92, 43.87], [-1.57, 1.83, 43.77], [0.91, 3.39, 43.77], [0.91, 5.7, 42.49], [-1.57, 4.13, 42.49], [1.98, 2.61, 42.38], [-0.33, 4.91, 41.25], [0.95, 3.39, 41.01], [-1.6, 1.83, 41.01], [0.7, 5.7, 39.61], [-1.35, 4.13, 39.61], [1.98, 2.61, 39.37], [-0.33, 4.92, 38.24], [0.76, 3.41, 38.13], [-1.41, 1.81, 38.13], [-1.4, 4.11, 36.87], [0.75, 5.72, 36.87], [-0.33, 2.61, 36.72], [1.98, 4.91, 35.66], [-1.33, 1.8, 35.36], [0.69, 3.43, 35.38], [-1.67, 4.05, 33.99], [1.03, 5.78, 33.99], [-0.33, 2.62, 33.67], [2.02, 4.91, 32.77], [-1.4, 1.63, 32.49], [0.72, 3.66, 32.44]], "largest_force_eV_per_A": 0.064}, "notes_on_the_results": {"warnings": ["HgCdTe₂'s bare levels, and so the dipole, are those of its partly filled plane, and may be far from a real surface's. So may the line-up, where the crystals hardly bond.", "The joined cell has rearranged, moving an atom of Hg in HgCdTe₂ by 1.3 Å, and another search could end elsewhere.", "Alone, the slab of HgCdTe₂ has rearranged, moving an atom of Hg by 1.5 Å, much as in the joined cell. Its bare levels are that slab's, and the work is measured against it."]}, "run_times": ["structure search with the learned potential PET-MAD and D3 (128 atoms): 586 s on 16 vCPUs (AMD EPYC).", "r²SCAN+rVV10 potentials and edges of a bulk crystal in our DFT code, 2 runs (4 to 24 atoms): 4 to 7 s each on 16 vCPUs (AMD EPYC).", "HSE06 band edges of a bulk crystal in our DFT code (4 atoms): 8 s on 16 vCPUs (AMD EPYC).", "HSE06 band edges of a bulk crystal in our DFT code (24 atoms): 12 s on 60 vCPUs (AMD EPYC).", "r²SCAN+rVV10 relaxation of a slab in our DFT code, 3 runs (32 to 128 atoms): 45 to 498 s each on 16 vCPUs (AMD EPYC).", "r²SCAN+rVV10 single point of a slab in our DFT code, 3 runs (32 to 128 atoms): 38 to 302 s each on 16 vCPUs (AMD EPYC)."]}